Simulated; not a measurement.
{"property": "local vibrational modes of a defect", "host": "α-quartz SiO₂", "formula": "SiO2", "defect": "Al on a site of Si paired with Mg on a site of Si", "symbol": "Al_Si–Mg_Si", "charge": "-1", "space_group_of_the_host": "P3_221", "series": ["Local modes of Al on a site of Si paired with another defect, in α-quartz SiO₂", "Local modes of Al_Si–Mg_Si in α-quartz SiO₂, by charge", "Local modes of Al_Si–Mg_Si(-1) across hosts"], "method": "Every value is calculated by DFT, and not measured, in the plane-wave PAW program VASP 6.6.1, and is in the meta-GGA r²SCAN unless it's under another method's name. The cell has 72 sites, on the lattice of r²SCAN in our DFT code, with one mean-value k-point, a cutoff of 500 eV and the PAW files Al, Mg, O_GW_new and Si. Its charge has a uniform background, and its forces no correction for that. Each run began with a rough one in PBEsol, from neutral atoms, whose mismatch in charge can set off a BRMIX warning there. The form and spin that it starts from were the lowest at this charge in HSE06, in a search of many sites, shapes and spins in our DFT code, on an earlier build, in which this charge is stable for some Fermi levels. That leaves out states whose carrier spreads into the host's bands. Such a search misses a lower form in about 4% of cases. r²SCAN relaxed that start, and moved each light atom (Al#2 and O#1) by ±0.02 Å along three axes. The other force constants began as the perfect supercell's in r²SCAN, with guessed springs for new bonds. Those that a local mode needs were then calculated, by further moves along it, until at least 95% of it lay along calculated moves. That analysis is by our own code. To compare methods, the screened hybrid HSE06 and the GGAs PBEsol and RPBE were each set to relax the defect in that cell, and to move it there along the highest of those modes, up to three (only the highest of a degenerate set), allowing for a small change in their shape. All keep that one lattice. Each method's own would change its values. There is no dispersion term, spin–orbit coupling, temperature or zero-point expansion of the lattice.", "lab_check": "For modes of heavier atoms, r²SCAN passed a check against 45 measured lines in semiconductors, with none in an oxide. It found no mode for one. Its harmonic values of the rest were 2.0% off on average and 9% at worst, and its changes between defects in one host were 8% off, with the right sign in 269 of the 270 that were over 3%. HSE06 was about 2% off, and PBEsol and RPBE 3 to 4% too low. Over both H and heavier atoms, 45 isotope shifts were 4.6% off. Most of the measured lines were read in abstracts, reviews and tables, and no mode in a gap of the host's bands was among them.", "known_error": "In 95 defects in oxides, nitrides and other crystals with wide gaps, a cell of about twice this size changed local modes by 0.5% on average and 2.6% at most, but for one that relaxed otherwise. A 2×2×2 k-mesh changed those of about 120 defects by 0.2% on average and 3% at most. Harder PAW files at 950 eV changed 115 defects' modes by 0.5% on average and 7% at most. Moving every atom changed three defects' by at most 0.2%. A mode near a band's edge can count as local in one cell and not in another, and one can be missed if it's weakly localised, above all in a gap, or if it lies mostly on a displaced neighbour. Under 1,000 cm⁻¹ HSE06's values, which come from its forces, are now and then rough. ", "definitions": "A local mode here lies outside the perfect crystal's phonon bands (over 1% above their top, or in a gap and 2.5% clear of them), and has at least 30% of its kinetic energy on the light atoms and their neighbours. The defect's other atoms may have modes of their own, which are given apart, and only where they were calculated and lie over 2% above the bands. The point group is that of the atoms within about 3 Å of the defect, to 0.05 Å. Modes that it makes degenerate are given as one, at their mean, since the cell's shape and its k-points can split them, and can lower the point group too. Wavenumbers are harmonic unless they're called anharmonic, and are for each element's commonest isotope. Whether a mode shows in infrared absorption or Raman scattering isn't calculated. A light atom's force constants and own wavenumbers are with every other atom held, along its three principal axes, and aren't lines of a spectrum. Its quartiles are those of the wavenumbers among which its kinetic energy along that axis is shared once all atoms move. Inside the host's bands these are rough, since they rest mostly on the perfect crystal's force constants, and are no sharp lines. A small v is a vacancy.", "structure_in_r²SCAN": {"shape": "One O lies between the sites, with 1 O at 1.52 Å, 1 Al at 1.89 Å and 1 Mg at 1.98 Å. One Mg lies 0.48 Å from a 4-fold site of Si, with 4 O at 1.81 to 2.02 Å. One Al lies 0.48 Å from a 4-fold site of Si, with 4 O at 1.69 to 1.89 Å. A 2-fold site of O is empty, 1.05 Å from the O, 1.47 Å from the Mg and 1.81 Å from the Al.", "point_group": "C1", "atoms_Å": {"O#1": "0.000 0.000 0.000", "Al#2": "1.934 0.631 2.267", "O#3": "1.133 0.839 0.565", "Si#4": "0.631 -1.043 -1.163", "O#5": "1.174 -0.668 3.030", "O#6": "3.573 0.487 1.798", "O#7": "1.822 2.074 3.227", "Mg#8": "-0.603 1.763 0.771"}, "largest_force_left_eV/Å": 0.01}, "electrons_in_r²SCAN": {"net_spin_μB": 0, "least_gap_within_one_spin_at_the_k_point_eV": 3.67, "energies_of_other_net_spins_above_it_unrelaxed_eV": {"2 μB": 3.21}}, "top_of_the_host's_phonon_bands_in_r²SCAN": "1226 cm⁻¹, from the force constants of a perfect cell of 144 sites. Those lack the long-range field of the longest longitudinal optical waves, which may lie higher, or in a gap. Without that field a gap among the optical bands can also close, and a mode in it then isn't listed.", "local_modes": [{"r²SCAN_wavenumber_cm⁻¹": 913, "degeneracy": 1, "lies": "in the gap between the host's phonon bands, from 861 to 1062 cm⁻¹, but so near them that the longest longitudinal optical waves, which the cell lacks, may reach it", "motion": "O#1 moves to and fro between O#3 and Si#4, lengthening one distance as it shortens the other: an asymmetric stretch.", "shares_of_its_kinetic_energy": {"O#1": 0.58, "O#3": 0.21, "Si#4": 0.16}, "moves_for_a_longest_of_1": {"O#1": "0.03 0.75 0.66", "Al#2": "0.02 -0.03 0.09", "O#3": "-0.44 -0.24 -0.33", "Si#4": "0.20 -0.24 -0.24", "Mg#8": "0.05 -0.07 -0.01"}, "changes_of_bonds_with_those_moves": {"Al#2–O#3": 0.55, "O#1–O#3": -1.27, "O#1–Si#4": 1.3, "O#1–Mg#8": -0.98}, "direction_of_O#1's_move": "49° from the c axis", "isotopes_in_r²SCAN": [{"change": "¹⁸O in place of ¹⁶O at O#1", "wavenumber_cm⁻¹": 883, "shift_cm⁻¹": -29.5}], "by_method_cm⁻¹": {"r²SCAN": 913, "HSE06": 980, "PBEsol": 896, "RPBE": 867}, "methods'_range_as_%_of_their_mean": 12.4}], "light_atoms_in_r²SCAN": [{"atom": "Al#2", "neighbours_Å": {"O#5": 1.688, "O#6": 1.71, "O#7": 1.737, "O#3": 1.892}, "principal_axes": [{"axis": "-0.74 -0.54 0.41", "force_constant_eV/Å²": 42.8, "own_wavenumber_cm⁻¹": 657, "quartiles_cm⁻¹": [300, 660, 790]}, {"axis": "-0.38 0.83 0.40", "force_constant_eV/Å²": 29.4, "own_wavenumber_cm⁻¹": 545, "quartiles_cm⁻¹": [220, 470, 710]}, {"axis": "-0.56 0.14 -0.82", "force_constant_eV/Å²": 17.5, "own_wavenumber_cm⁻¹": 420, "quartiles_cm⁻¹": [240, 390, 510]}]}, {"atom": "O#1", "neighbours_Å": {"O#3": 1.519, "Si#4": 1.685, "Mg#8": 2.017}, "principal_axes": [{"axis": "-0.17 0.74 0.65", "force_constant_eV/Å²": 34.6, "own_wavenumber_cm⁻¹": 767, "quartiles_cm⁻¹": [530, 910, 910]}, {"axis": "0.98 0.17 0.06", "force_constant_eV/Å²": 17.5, "own_wavenumber_cm⁻¹": 546, "quartiles_cm⁻¹": [250, 450, 760]}, {"axis": "0.06 -0.65 0.76", "force_constant_eV/Å²": 4.8, "own_wavenumber_cm⁻¹": 286, "quartiles_cm⁻¹": [170, 250, 360]}]}], "bonds_by_method_Å": {"mean from Al#2 to O#5, O#6 and O#7": {"r²SCAN": 1.712, "HSE06": 1.708, "PBEsol": 1.72, "RPBE": 1.726}, "O#1–O#3": {"r²SCAN": 1.519, "HSE06": 1.478, "PBEsol": 1.507, "RPBE": 1.536}}, "host_crystal": {"primitive_cell_Å": ["4.9192 0.0000 0.0000", "-2.4596 4.2602 0.0000", "0.0000 0.0000 5.4160"], "supercell_matrices": {"72 sites": [[-1, -2, -1], [1, 2, -1], [2, 0, -1]]}}, "run_times": ["r²SCAN relaxation, force constants and local modes, in VASP, in the small cell (72 atoms): 7,607 s on 16 vCPUs (AMD EPYC).", "HSE06 relaxation and displacements, in VASP, in the small cell (72 atoms): 3,420 s on 16 vCPUs (AMD EPYC).", "PBEsol relaxation and displacements, in VASP, in the small cell (72 atoms): 553 s on 16 vCPUs (Intel Xeon).", "RPBE relaxation and displacements, in VASP, in the small cell (72 atoms): 590 s on 16 vCPUs (AMD EPYC).", "r²SCAN single point at another spin, in VASP, in the small cell (72 atoms): 326 s on 16 vCPUs (AMD EPYC)."]}